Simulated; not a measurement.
{"material": "amorphous Ge₄₀Si₂₀Se₃₁.₂S₈.₈", "family": "chalcogenide glasses", "design": {"Ge": 40, "As": 0, "Sb": 0, "Si": 20, "Ga": 0, "chalcogens": {"Se": 78, "S": 22}}, "nominal_atomic_percent": {"Ge": 40, "Si": 20, "Se": 31.2, "S": 8.8}, "method": "One small cell of this glass, which a learned potential quenched from the melt. r²SCAN-D3 in the DFT code relaxed the atoms without spin, in a cell whose volume the potential had set, and HSE06 was run on the result. A gap lies between a cell's highest filled and lowest empty levels at Γ. The gap without tail states leaves about four orbitals per hundred atoms out of each band. The formation energy is from the elements' crystals, with no correction. The quench is many orders of magnitude faster than any real melt's, and the glass has no hydrogen or pores, so a deposited film may be denser or lighter. This composition may crystallise or unmix when it is really melted. In tests r²SCAN-D3 lowered the potential's resting cells by 20 to 75 meV/atom, so the potential's structures are approximate.", "check_against_measurements": "None of these values has been checked against measurements.", "atoms_in_the_cell": {"Ge": 32, "S": 7, "Se": 25, "Si": 16}, "shows_crystalline_order": false, "formation_energy_ev_per_atom": -0.091, "r2scan_gap_ev": 0.323, "r2scan_gap_without_tail_states_ev": 1.441, "hse06_gap_ev": 0.636, "hse06_gap_without_tail_states_ev": 1.805, "relaxation": {"converged": true, "steps": 16, "energy_change_ev": -2.507, "largest_force_left_ev_per_angstrom": 0.019}, "structure_from_the_learned_potential": {"cubic_cell_side_angstrom": 12.82, "positions_angstrom": {"Ge": [[0.633, 5.857, 6.687], [4.487, 2.113, 0.846], [4.665, 4.343, 8.577], [11.737, 4.591, 11.855], [12.381, 4.631, 4.709], [10.148, 2.496, 1.189], [1.925, 11.461, 7.714], [2.731, 6.074, 8.27], [6.629, 5.243, 9.93], [11.107, 8.227, 4.344], [12.294, 12.677, 4.245], [6.828, 9.303, 9.748], [12.441, 5.953, 1.028], [4.222, 0.517, 10.405], [9.29, 4.564, 2.346], [3.66, 7.753, 11.93], [6.112, 7.385, 11.122], [0.221, 0.184, 6.782], [5.241, 10.197, 8.137], [7.357, 10.999, 11.448], [0.984, 3.685, 10.74], [3.145, 0.068, 12.573], [12.765, 3.739, 8.407], [12.397, 1.371, 1.089], [10.44, 2.706, 7.883], [2.026, 6.142, 10.67], [6.8, 1.837, 12.686], [10.471, 3.064, 5.35], [1.085, 1.361, 11.924], [9.395, 11.518, 1.338], [11.158, 5.997, 3.098], [3.523, 1.938, 5.122]], "S": [[8.754, 9.122, 8.561], [5.152, 1.588, 3.089], [8.104, 7.438, 0.075], [3.139, 4.188, 4.581], [3.716, 8.394, 7.898], [10.397, 1.125, 4.214], [5.325, 2.703, 6.636]], "Se": [[8.048, 5.506, 8.009], [10.429, 6.991, 6.336], [3.879, 2.94, 10.367], [11.075, 6.228, 10.235], [5.364, 6.87, 4.594], [10.902, 0.304, 7.819], [3.339, 8.189, 1.511], [8.385, 8.956, 3.47], [1.088, 8.037, 5.405], [7.565, 1.053, 8.871], [6.321, 10.613, 0.808], [8.071, 3.659, 4.338], [12.616, 9.218, 9.345], [1.443, 2.187, 7.283], [12.698, 12.543, 10.664], [9.675, 11.285, 11.74], [3.818, 10.42, 4.783], [11.933, 11.88, 1.691], [1.739, 4.84, 1.392], [12.606, 8.205, 0.192], [2.905, 10.273, 11.446], [9.841, 2.953, 11.524], [5.452, 5.171, 1.379], [1.134, 1.558, 3.023], [7.009, 12.458, 5.499]], "Si": [[6.565, 0.351, 10.825], [5.242, 7.27, 2.313], [7.677, 3.887, 11.735], [5.892, 0.741, 7.272], [0.042, 7.515, 10.848], [7.045, 8.594, 1.602], [8.346, 0.982, 1.52], [4.113, 12.314, 8.253], [7.651, 5.384, 0.748], [8.36, 7.599, 7.125], [1.422, 3.829, 3.426], [1.271, 10.872, 9.951], [5.861, 10.364, 5.852], [6.992, 8.357, 5.242], [2.513, 9.483, 6.45], [7.3, 1.542, 3.573]]}}, "structure_relaxed_by_dft": {"cubic_cell_side_angstrom": 12.82, "positions_angstrom": {"Ge": [[0.753, 5.011, 6.788], [4.56, 2.198, 0.916], [4.929, 4.108, 8.496], [11.534, 4.856, 11.784], [12.429, 4.641, 4.599], [10.342, 2.511, 1.787], [1.758, 11.684, 7.666], [2.828, 5.713, 8.149], [6.843, 5.119, 9.804], [11.472, 8.748, 4.622], [12.384, 12.729, 4.128], [6.645, 9.15, 9.884], [12.386, 5.974, 1.058], [4.202, 0.542, 10.346], [9.644, 4.877, 2.444], [3.565, 7.798, 11.995], [5.966, 7.12, 11.158], [0.366, 0.611, 6.473], [5.004, 9.996, 8.273], [7.164, 10.92, 11.536], [0.751, 3.928, 10.82], [3.075, 0.285, 12.486], [12.427, 3.776, 8.586], [12.443, 1.444, 0.981], [10.137, 2.628, 7.893], [2.083, 6.08, 10.601], [6.852, 1.815, 12.678], [10.496, 3.268, 5.434], [1.06, 1.609, 11.803], [9.405, 11.589, 1.421], [11.421, 6.459, 3.278], [3.799, 1.868, 4.913]], "S": [[8.523, 9.104, 8.617], [5.371, 1.523, 3.063], [7.912, 7.376, 12.79], [3.251, 4.052, 4.25], [3.224, 8.489, 8.075], [10.593, 1.473, 3.985], [5.601, 2.598, 6.652]], "Se": [[8.241, 5.436, 7.851], [10.624, 7.39, 6.536], [3.9, 2.944, 10.261], [10.933, 6.489, 10.17], [5.373, 6.704, 4.719], [10.98, 0.374, 7.436], [3.251, 7.551, 1.628], [8.348, 8.761, 3.424], [0.961, 8.007, 5.472], [7.631, 0.47, 8.88], [5.999, 10.359, 0.809], [8.397, 4.136, 4.37], [12.433, 9.484, 9.51], [1.527, 2.597, 7.427], [12.577, 0.282, 10.325], [9.461, 11.188, 11.796], [3.756, 10.267, 4.812], [11.903, 11.977, 1.273], [1.465, 4.465, 1.184], [0.151, 8.096, 0.11], [2.43, 10.79, 11.737], [10.023, 3.021, 11.476], [5.812, 4.891, 1.564], [1.289, 1.356, 2.878], [6.874, 12.117, 5.602]], "Si": [[6.477, 0.296, 10.879], [5.261, 6.963, 2.428], [7.858, 3.804, 11.699], [5.913, 0.507, 7.336], [0.089, 7.572, 10.676], [6.904, 8.459, 1.662], [8.408, 1.124, 1.556], [4.013, 12.244, 8.257], [7.9, 5.285, 0.731], [8.434, 7.604, 7.089], [1.385, 3.669, 3.332], [1.049, 11.233, 9.957], [5.724, 10.139, 5.989], [6.978, 8.26, 5.253], [2.254, 9.596, 6.449], [7.511, 1.58, 3.749]]}}, "run_times": ["a learned potential's quench at 0.5 K/ps in LAMMPS, 4 melts to a run, 4 runs (400 to 401 atoms): 5,323 to 5,681 s each on 4 vCPUs (Intel Xeon).", "a learned potential's quench of 6 small cells in LAMMPS (80 atoms): 245 s on 4 vCPUs (AMD EPYC).", "r²SCAN-D3 relaxation, 6 runs (80 atoms): 57 to 223 s each on 16 vCPUs (AMD EPYC, Intel Xeon).", "r²SCAN-D3 single point, 6 runs (80 atoms): 8 to 14 s each on 16 vCPUs (AMD EPYC).", "HSE06 single point, 6 runs (80 atoms): 30 to 41 s each on 16 vCPUs (AMD EPYC, Intel Xeon)."]}